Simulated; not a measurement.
{"formula": "FrNb3O8", "space_group": "Cmcm", "property": "Bader charges", "method": {"name": "r²SCAN, with Bader's analysis of the density", "program": "our DFT code", "known_error": "In our tests on over 100 crystals, our DFT code's and VASP's mean charges of an element differed by 0.01 e in the median, and by about 0.3 e at most, in perchlorates, where our DFT code's match a calculation with all the electrons."}, "notes": ["Sites are numbered by element in the order of the structure's list, and are given only where an element's atoms differ by 0.05 e or more.", "A Bader charge is not an oxidation state: in a salt it's usually smaller, and in an alloy it also counts how the atoms share the space.", "Our own script averages the atoms' charges, and gives any maximum of the density on a bond between two like atoms of a non-metal or metalloid to those atoms.", "The values leave out spin–orbit coupling.", "The remaining notes are on the crystal's structure and ground state.", "Nearly all the compounds of Fr from which the hull is built are copies of like elements' compounds, so a missing competing phase is likelier than usual.", "In a wide-gap oxide of Ti, V, Nb, Ta, Mo or W, the gap in r²SCAN is typically 0 to 15% below the measured edge of absorption, by our tests."], "values": {"mean_charges_e": {"Fr": 0.92, "Nb": 2.82, "O": -1.17}, "charges_of_unlike_sites_e": {"O1": -1.29, "O2": -1.21, "O3": -1.25, "O4": -1.13, "O5": -1.07}, "mean_basin_volumes_Å3": {"Fr": 39.2, "Nb": 9.7, "O": 16.0}}, "structure": {"cell": {"a": 3.818, "b": 22.838, "c": 9.205}, "sites": [["Fr", "4c", 0, 0.0102, 0.25], ["Nb", "4c", 0, 0.7553, 0.25], ["Nb", "8f", 0, 0.3579, 0.0625], ["O", "4c", 0, 0.2794, 0.25], ["O", "4c", 0, 0.3977, 0.25], ["O", "8f", 0, 0.1662, 0.5953], ["O", "8f", 0, 0.2948, 0.5967], ["O", "8f", 0, 0.4205, 0.5461]], "relaxed_in": "r²SCAN", "starting_structure": "a guess, made by putting other elements into another crystal's structure, with its cell estimated from like compounds, by learned potentials and a fit to DFT's volumes"}, "ground_state": {"method": "r²SCAN", "program": "our DFT code", "energy_above_hull_meV_per_atom": 10, "magnetic_order": "none"}, "notes_on_the_results": {"notes": ["The basins leave out 2% of the cell, where the density is under 0.001 electrons per bohr³."]}, "run_times": {"this_property": ["Our DFT code, r²SCAN single point with Bader charges (24 atoms, 120 k-points): 13 s on 16 vCPUs (AMD EPYC)."]}}